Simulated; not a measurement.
{"series": "Adsorption of the compounds MCl4 on bare β-Ga₂O₃(010), beyond DFT", "what_changes": "the central atom M", "about": "These values are gathered from the members' own records, and the series may have further members that aren't given here. A pair of members is compared in the methods that have both. The methods disagree on it if two put it in opposite orders, each by more than any stated margin, and it's otherwise too close to tell if one is within that margin. Signs are counted likewise. A percentage is null where the mean size is within the margin. Agreement between methods doesn't show that they're right.", "quantities": [{"quantity": "adsorption energy, in eV", "methods_and_checks": ["Plane-wave PAW DFT, with one adsorbate in a periodic slab's cell. A learned potential proposed the poses, r²SCAN+rVV10 relaxed the best, and the other functionals took its lowest structure, which they relaxed again on metals and left as it was elsewhere, so another form may be lower in them. Each value is for the lowest structure found in which the adsorbate stays whole, counted from the clean slab and the free adsorbate, and is negative for binding. A member that reacted in every start, or in effect in its lowest structure, is missing. Reactions weren't searched for and no barrier was calculated, so a member with no remark on a lower product may be only metastable too. Members can also differ in their cell, as each one's coverage shows, and unlike surfaces in their slab's thickness and in how fully they're ended. The methods beyond DFT are single points on r²SCAN+rVV10's structures. The RPA takes the whole slab and PBEsol's orbitals, and rSE adds renormalised single excitations. A CCSD(T)-corrected value is RPA+rSE's on the slab, or failing that r²SCAN+rVV10's, plus CCSD(T)'s difference from it on a capped cluster."], "members": [{"member": "SiCl4", "note": "0.7 per nm²; Si bonded to the surface's O at 1.80 Å; counted from a metastable form of the clean slab; the search also met a lower product of a reaction, at -5.22 eV in r²SCAN+rVV10; in r²SCAN+rVV10 its class is unchecked against measurements; in RPA+rSE its class is unchecked against measurements", "RPA+rSE": -2.07, "RPA": -1.72, "r²SCAN+rVV10": -2.14, "rev-vdW-DF2": -1.81, "RPBE-D3": -1.36, "HSE06-D3": -2.28, "ωB97M-V": -2.26}, {"member": "TiCl4", "note": "0.7 per nm²; Ti bonded to the surface's O at 1.93 Å, with 2 Ti–Cl bonds much stretched, with 1 Ga–O bond of the slab opened; counted from a metastable form of the clean slab; in r²SCAN+rVV10 its class is unchecked against measurements; its own record has a doubt; in RPA+rSE its class is unchecked against measurements", "RPA+rSE": -3.5, "RPA": -3.07, "r²SCAN+rVV10": -3.4, "rev-vdW-DF2": -2.91, "RPBE-D3": -2.73, "HSE06-D3": -3.58, "ωB97M-V": -3.47}, {"member": "HfCl4", "note": "0.7 per nm²; Hf bonded to the surface's O at 2.06 Å, with 1 Ga–O bond of the slab opened; counted from a metastable form of the clean slab; the search also met a lower product of a reaction, at -4.47 eV in r²SCAN+rVV10; in r²SCAN+rVV10 its class is unchecked against measurements; in RPA+rSE its class is unchecked against measurements", "RPA+rSE": -3.83, "RPA": -3.59, "r²SCAN+rVV10": -3.89, "rev-vdW-DF2": -3.36, "RPBE-D3": -2.99, "HSE06-D3": -4.04, "ωB97M-V": -4.02}], "agreement": {"margin": 0.05, "all methods": {"on_each_member's_sign": {"agree": 3, "disagree": 0}, "on_each_pair's_order": {"agree": 3, "disagree": 0}}, "RPA against RPA+rSE": {"on_each_member's_sign": {"agree": 3, "disagree": 0}, "on_each_pair's_order": {"agree": 3, "disagree": 0}, "mean_difference": 0.34, "mean_absolute_difference_as_percent_of_the_mean_size": 10.9, "mean_absolute_difference_in_changes_between_members_as_percent_of_their_mean_size": 10.8}, "r²SCAN+rVV10 against RPA+rSE": {"on_each_member's_sign": {"agree": 3, "disagree": 0}, "on_each_pair's_order": {"agree": 3, "disagree": 0}, "mean_difference": -0.01, "mean_absolute_difference_as_percent_of_the_mean_size": 2.4, "mean_absolute_difference_in_changes_between_members_as_percent_of_their_mean_size": 9.7}, "rev-vdW-DF2 against RPA+rSE": {"on_each_member's_sign": {"agree": 3, "disagree": 0}, "on_each_pair's_order": {"agree": 3, "disagree": 0}, "mean_difference": 0.44, "mean_absolute_difference_as_percent_of_the_mean_size": 14.0, "mean_absolute_difference_in_changes_between_members_as_percent_of_their_mean_size": 18.8}, "RPBE-D3 against RPA+rSE": {"on_each_member's_sign": {"agree": 3, "disagree": 0}, "on_each_pair's_order": {"agree": 3, "disagree": 0}, "mean_difference": 0.773, "mean_absolute_difference_as_percent_of_the_mean_size": 24.7, "mean_absolute_difference_in_changes_between_members_as_percent_of_their_mean_size": 7.4}, "HSE06-D3 against RPA+rSE": {"on_each_member's_sign": {"agree": 3, "disagree": 0}, "on_each_pair's_order": {"agree": 3, "disagree": 0}, "mean_difference": -0.167, "mean_absolute_difference_as_percent_of_the_mean_size": 5.3, "mean_absolute_difference_in_changes_between_members_as_percent_of_their_mean_size": 7.4}, "ωB97M-V against RPA+rSE": {"on_each_member's_sign": {"agree": 3, "disagree": 0}, "on_each_pair's_order": {"agree": 3, "disagree": 0}, "mean_difference": -0.117, "mean_absolute_difference_as_percent_of_the_mean_size": 4.4, "mean_absolute_difference_in_changes_between_members_as_percent_of_their_mean_size": 12.5}}}]}